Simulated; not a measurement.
{"film": "amorphous In–Zn oxide (In:Zn = 1:3)", "defect": "two H in an oxygen vacancy", "series": "Pairs of H in oxygen vacancies in amorphous In–Zn oxide (In:Zn = 1:3), from site to site", "method": "Plane-wave PAW DFT in our DFT code, at the one k-point (¼, ¼, ¼) and at the film's own fixed lattice. r²SCAN found the structures, with the middle of a smooth cutoff at 330 eV in the searches and then at 540 eV. HSE06, DD-PBE0 and HISS are single points at those structures, at 510 eV. DD-PBE0 has 1/ε∞ = 0.252 of exact exchange, by the film's calculated ε∞, and HISS is a double range-separated hybrid. An even number of electrons was relaxed without spin, and then tested for a lower magnetic state in r²SCAN, but in the hybrids only at saddles with a narrow gap. \"HSE06, relaxed\" is no single point, but has each structure converged again in HSE06. At each charge DFT relaxed starting structures about the site, and for a full shell that stayed there a learned potential proposed more. The lowest form at the site was taken, which needn't be the lowest in the cell. Where hops were searched, it then settled, step by step, into any lower minimum that it reaches with its electrons kept, either over less than 0.2 eV or, if that minimum is no hop away, by a way no higher than its lowest hop. Values are for the settled form unless they say otherwise. At charge 0 only forms with both H on metals were searched, and others may lie lower. At +2, which was searched less widely, the pair is H₂, or one H on metal with a hydroxyl near it. A hop moves an O or H by over 1.5 Å to another site, or changes what an H is bonded to. It keeps any trapped electrons at every minimum and saddle on its way, and in r²SCAN has a barrier back of at least 0.15 eV. Its barrier is r²SCAN's highest saddle over the start, with no zero-point energy or correction for images. Where it has several, those within 0.1 eV of that one were tested too, and some lower ones, as where its prefactor is large. Its rate adds the waiting time over any of them that lengthens the wait by a quarter or more in some method. An untested one may still be the slowest. A rate is along that one way, and counts no time in any minimum but the start. A hop's end may fall further. A single hop may be undone, so these aren't the activation energies of diffusion. Climbing-image nudged elastic bands (NEBs) ran towards the likeliest neighbouring minima. A saddle was sought at each hump, and any that converged was relaxed down both sides, until saddles, or NEBs with no hump, joined the two ends, or a few rounds had run. The lowest hops found are given, with each sort of end in turn. Rates are from harmonic transition-state theory with quantum modes and no thermal expansion, times Skodje and Truhlar's tunnelling factor for a parabolic barrier. A prefactor is one saddle's rate divided by exp(−barrier/kT), so it includes the zero-point energy, which the barrier leaves out. Every method's rate has r²SCAN's prefactor, in which any other mode within 15 cm⁻¹ of zero counts as 15. The modes are the whole cell's, at the lower cutoff. Structures and charges are r²SCAN's. In, Ga and Zn count as bonded to O within 2.65, 2.35 and 2.5 Å, and to H within 2.45, 2.2 and 2.25. A bond to O is broken or made if it passes that by 0.15 Å on both sides. Coordinates are in Å from the O, the vacant site, the H or the middle of two H.", "film's_making": "The film is modelled by 7 cubic, periodic and stoichiometric cells of 153 atoms, with no surface and no hydrogen of their own. A learned potential cooled each from a melt, at 30 K/ps from 1,900 to 700 K, at no pressure. Most compositions were cooled more slowly, but those like this one then tend to crystallise. 3 more of this film's cells were dropped for beginning to crystallise. r²SCAN relaxed the cells to zero pressure, though a cube keeps a shear stress of about 1 GPa, and aged them: it put a vacancy (neutral, and +2) or a proton at each O, or a hydride beside each metal atom, relaxed, undid that and relaxed again, and kept any form that was over 0.04 eV lower with no O–O or metal–metal bond. A wider search can still find lower ones. A sputtered or ALD film isn't made so, and its structure may differ.", "known_errors": "At 34 sites r²SCAN's search was repeated with twice the effort and another seed. Of their 50 lowest barriers, 37 stayed within 0.05 eV. The rest moved by a median of 24%, and three several-fold, mostly as the defect began in another form. At the full cutoff and with opposite finite differences, 12 hops' r²SCAN prefactors moved by 0.08 of a decade (root mean square; 20%), but the harmonic approximation itself wasn't tested. Converged again in cells eight times as large, in r²SCAN at the lower cutoff, 61 barriers moved by 0.10 eV (root mean square; 12% of their mean), and most where the defect rearranges the film widely. Nine more had saddles whose filled level lay over r²SCAN's conduction edge or within 0.3 eV of it, and at least four of those ionised. Even with their electrons kept at the defect, the nine fell by 25% on average (17% in HSE06 at those structures), and two by over 75%. At the same structures, 31 r²SCAN barriers differed in VASP by 0.05 eV (root mean square; 6%). Against the RPA at the same structures, 36 barriers of defects with H were on average 12% lower in r²SCAN, and 7 to 8% in HSE06 and DD-PBE0, while HISS's scattered by 12%. For 24 of bare vacancies, the root mean square difference was 5% in HSE06 and DD-PBE0, 10% in r²SCAN and 14% in HISS.", "lab_check": "We found no measured barrier or rate that is known to be this defect's, so these values are unchecked. Models of films' anneals and transistors' drift that were built on like calculations have missed their tests against measurements.", "cell": {"atoms": "In18 Zn54 O81", "side_Å": 12.4, "film's_density_g/cm³": 6.03}, "site": "cell 5, site 138 (In3Zn), an O that was chosen at random, apart from its cell's others", "charges": [{"charge": "0", "start": {"vacant_O_site_in_the_perfect_film": {"its_metals_(and_how_many_O_each_has)": "In at 2.08 Å (5 O), In at 2.11 Å (5 O), Zn at 2.15 Å (4 O), In at 2.35 Å (6 O)", "Bader_charge_e": -1.25, "electron's_potential_energy_over_the_mean_at_O_eV": -0.06}, "hydrogen_is": "two H on metals", "hydrogen": [{"nearest_O_Å": 2.409, "its_metals": "Zn at 1.75 Å (3 O), In at 1.87 Å (3 O)", "other_H_Å": 2.435, "Bader_charge_e": -0.42}, {"nearest_O_Å": 2.578, "its_metals": "In at 1.84 Å (3 O), In at 1.87 Å (4 O)", "other_H_Å": 2.435, "Bader_charge_e": -0.44}]}, "search": "31 relaxations at neighbouring places, 18 NEBs and 25 saddles", "ionising": "It can give electrons to the conduction band, as it becomes one H on metal and a hydroxyl. In r²SCAN the lowest such way found has its top 0.96 eV over the start. That is only an upper bound, and has no rate, since the band lies well over its true edge at this k-point.", "hops": [{"hop": "H moves among the metals", "saddles_on_the_way": 1, "H_moves_Å": [2.35, 0.94], "film's_change": {"furthest_move": "O by 1.06 Å", "move_over_0.5_Å": "2 O and 1 In", "bonds_broken": "1 Zn–O", "bonds_made": "2 In–O"}, "saddle": {"its_unstable_mode_moves_most": "O", "hydrogen": [{"nearest_O_Å": 2.189, "its_metals": "Zn at 1.57 Å (3 O), Zn at 1.75 Å (4 O)", "other_H_Å": 2.514, "Bader_charge_e": -0.38}, {"nearest_O_Å": 2.342, "its_metals": "In at 1.79 Å (4 O), In at 2.12 Å (5 O)", "other_H_Å": 2.514, "Bader_charge_e": -0.4}], "moving_O's_metals": "In at 2.06 Å (5 O), In at 2.13 Å (6 O), Zn at 2.13 Å (4 O), In at 2.56 Å (5 O)", "atoms_within_3.5_Å_of_the_moving_O_xyz": "O 0.00 0.00 0.00; In -0.68 -0.04 -1.94; In 1.99 -0.73 -0.17; Zn -0.94 -1.46 1.23; H -0.67 -0.02 2.21; In 0.71 2.43 -0.37; H -0.61 2.32 1.29; O 1.21 -1.08 -2.28; O 2.45 1.25 -0.68; O -2.57 0.77 -1.00; Zn 0.71 0.34 2.87; O -2.06 -2.23 -0.31; O 2.30 -0.43 2.08; O 0.21 1.92 -2.46; In -2.19 2.19 0.47; O 2.00 -2.72 0.44", "imaginary_wavenumber_cm⁻¹": 94}, "end": {"hydrogen_is": "two H on metals", "hydrogen": [{"nearest_O_Å": 2.312, "its_metals": "Zn at 1.57 Å (3 O), Zn at 1.67 Å (3 O)", "other_H_Å": 3.76, "Bader_charge_e": -0.41}, {"nearest_O_Å": 2.245, "its_metals": "In at 1.73 Å (5 O), In at 2.05 Å (5 O)", "other_H_Å": 3.76, "Bader_charge_e": -0.39}]}, "end_over_the_start_eV": {"r²SCAN": -0.05, "HSE06": -0.04, "DD-PBE0": -0.05, "HISS": -0.08, "HSE06, relaxed": -0.05}, "barrier_eV": {"r²SCAN": 0.38, "HSE06": 0.36, "DD-PBE0": 0.35, "HISS": 0.36, "HSE06, relaxed": 0.36}, "barrier's_range_across_methods": {"eV": 0.03, "percent_of_their_mean": 8}, "repeats": [{"method": "Exact exchange with RPA correlation in our DFT code, on r²SCAN's orbitals, with a screening cutoff of 200 eV and at the same k-point and structures. The program warns of so coarse a mesh, but in one InGaZnO₄ cell a 2×2×2 one moved a level and two barriers by under 0.01 eV (about 1% of a barrier).", "barrier_eV": 0.38}], "zero-point_change_eV": 0.01, "rates": {"100 °C": {"prefactor_THz": 2.3, "log10_of_the_rate_per_second": {"r²SCAN": 7.2, "HSE06": 7.5, "DD-PBE0": 7.6, "HISS": 7.6, "HSE06, relaxed": 7.5}, "range_in_decades": 0.4, "H's_rate_over_D's": 0.9}, "250 °C": {"prefactor_THz": 2.7, "log10_of_the_rate_per_second": {"r²SCAN": 8.7, "HSE06": 9.0, "DD-PBE0": 9.0, "HISS": 9.0, "HSE06, relaxed": 8.9}, "range_in_decades": 0.3, "H's_rate_over_D's": 1.0}, "400 °C": {"prefactor_THz": 2.9, "log10_of_the_rate_per_second": {"r²SCAN": 9.6, "HSE06": 9.8, "DD-PBE0": 9.8, "HISS": 9.8, "HSE06, relaxed": 9.7}, "range_in_decades": 0.2, "H's_rate_over_D's": 1.0}}}, {"hop": "H moves among the metals", "saddles_on_the_way": 1, "H_moves_Å": [1.75, 0.61], "film's_change": {"furthest_move": "O by 0.77 Å", "move_over_0.5_Å": "1 O and 1 In", "bonds_made": "1 In–O"}, "saddle": {"its_unstable_mode_moves_most": "H", "hydrogen": [{"nearest_O_Å": 2.424, "its_metals": "Zn at 1.69 Å (4 O), Zn at 2.17 Å (3 O)", "other_H_Å": 2.781, "Bader_charge_e": -0.42}, {"nearest_O_Å": 2.448, "its_metals": "In at 1.82 Å (4 O), In at 2.04 Å (4 O)", "other_H_Å": 2.781, "Bader_charge_e": -0.41}], "atoms_within_3.5_Å_of_the_moving_H_xyz": "H 0.00 0.00 0.00; Zn -0.13 -1.17 1.21; Zn 2.05 -0.52 -0.47; O -0.19 -2.34 -0.60; O -0.93 2.37 0.22; O 1.83 -0.96 1.49; Zn -2.41 0.97 0.21; O 2.17 1.46 -0.04; Zn -1.96 -1.56 -0.81; H 1.13 1.20 -2.24; O -2.14 0.25 -1.77; Zn 2.18 0.91 1.92; O -2.86 -0.91 0.86; In -0.58 1.28 -2.86; O -0.86 -0.75 2.99; In 1.03 3.22 -0.06", "imaginary_wavenumber_cm⁻¹": 262}, "end": {"hydrogen_is": "two H on metals", "hydrogen": [{"nearest_O_Å": 2.387, "its_metals": "Zn at 1.65 Å (4 O), Zn at 1.74 Å (4 O)", "other_H_Å": 3.309, "Bader_charge_e": -0.44}, {"nearest_O_Å": 2.39, "its_metals": "In at 1.81 Å (4 O), In at 2.08 Å (4 O)", "other_H_Å": 3.309, "Bader_charge_e": -0.4}]}, "end_over_the_start_eV": {"r²SCAN": 0.15, "HSE06": 0.11, "DD-PBE0": 0.11, "HISS": 0.09, "HSE06, relaxed": 0.11}, "barrier_eV": {"r²SCAN": 0.41, "HSE06": 0.37, "DD-PBE0": 0.37, "HISS": 0.39, "HSE06, relaxed": 0.36}, "barrier's_range_across_methods": {"eV": 0.04, "percent_of_their_mean": 12}, "zero-point_change_eV": -0.05, "rates": {"100 °C": {"prefactor_THz": 91.0, "log10_of_the_rate_per_second": {"r²SCAN": 8.5, "HSE06": 9.0, "DD-PBE0": 9.0, "HISS": 8.6, "HSE06, relaxed": 9.1}, "range_in_decades": 0.6, "H's_rate_over_D's": 1.6}, "250 °C": {"prefactor_THz": 73.0, "log10_of_the_rate_per_second": {"r²SCAN": 10.0, "HSE06": 10.3, "DD-PBE0": 10.3, "HISS": 10.1, "HSE06, relaxed": 10.4}, "range_in_decades": 0.4, "H's_rate_over_D's": 1.4}, "400 °C": {"prefactor_THz": 66.0, "log10_of_the_rate_per_second": {"r²SCAN": 10.8, "HSE06": 11.1, "DD-PBE0": 11.1, "HISS": 10.9, "HSE06, relaxed": 11.1}, "range_in_decades": 0.3, "H's_rate_over_D's": 1.3}}}, {"hop": "from two H on metals to H₂", "saddles_on_the_way": 1, "H_moves_Å": [0.82, 3.05], "film's_change": {"furthest_move": "In by 0.49 Å"}, "saddle": {"its_unstable_mode_moves_most": "H", "hydrogen": [{"nearest_O_Å": 2.482, "its_metals": "Zn at 1.59 Å (3 O)", "other_H_Å": 1.288, "Bader_charge_e": -0.32}, {"nearest_O_Å": 2.498, "its_metals": "In at 1.89 Å (4 O), In at 2.24 Å (4 O)", "other_H_Å": 1.288, "Bader_charge_e": -0.22}], "atoms_within_3.5_Å_of_the_moving_H_xyz": "H 0.00 0.00 0.00; H -0.15 -0.94 0.87; In -1.56 0.59 -0.89; In 1.28 0.96 -1.56; Zn 1.24 -1.26 1.56; O 0.54 -2.10 -1.24; O 1.23 0.83 2.05; O -0.45 2.21 -2.07; O -1.95 -0.90 -2.30; O -3.12 -0.46 0.28; In 0.06 2.53 1.98; O -1.87 1.58 2.27; Zn -0.36 -3.36 -0.17; O 2.93 -0.38 -1.81", "imaginary_wavenumber_cm⁻¹": 1102}, "end": {"hydrogen_is": "H₂", "hydrogen": [{"nearest_O_Å": 2.113, "its_metals": "Zn at 2.15 Å (4 O)", "other_H_Å": 0.752, "Bader_charge_e": -0.08}, {"nearest_O_Å": 1.991, "other_H_Å": 0.752, "Bader_charge_e": 0.04}], "trapped_electrons": {"of_the_highest_filled_level": "In with 3 O has 19% (and gains 0.66 e), In with 4 O has 10% (and gains 0.34 e)", "closest_of_those_metals": "In–In at 2.83 Å, against 3.06 in the perfect film"}}, "end_over_the_start_eV": {"r²SCAN": -0.47, "HSE06": -0.52, "DD-PBE0": -0.52, "HISS": -0.47, "HSE06, relaxed": -0.52}, "barrier_eV": {"r²SCAN": 0.7, "HSE06": 0.67, "DD-PBE0": 0.67, "HISS": 0.67, "HSE06, relaxed": 0.67}, "barrier's_range_across_methods": {"eV": 0.04, "percent_of_their_mean": 5}, "zero-point_change_eV": -0.03, "rates": {"100 °C": {"prefactor_THz": 28.0, "log10_of_the_rate_per_second": {"HSE06": 4.5, "DD-PBE0": 4.4, "HISS": 4.4, "HSE06, relaxed": 4.4}, "range_in_decades": 0.1, "H's_rate_over_D's": 3.2}, "250 °C": {"prefactor_THz": 14.0, "log10_of_the_rate_per_second": {"HSE06": 6.8, "DD-PBE0": 6.7, "HISS": 6.7, "HSE06, relaxed": 6.7}, "range_in_decades": 0.1, "H's_rate_over_D's": 2.1}, "400 °C": {"prefactor_THz": 11.0, "log10_of_the_rate_per_second": {"HSE06": 8.1, "DD-PBE0": 8.0, "HISS": 8.0, "HSE06, relaxed": 8.0}, "range_in_decades": 0.1, "H's_rate_over_D's": 1.8}}, "notes": ["At the saddle, in r²SCAN, the highest filled level lies over the conduction edge or within 0.3 eV of it, so in a larger cell the band may take its electrons.", "At the end, in r²SCAN, the highest filled level lies over the conduction edge or within 0.3 eV of it, so in a larger cell the band may take its electrons."]}], "notes": ["The search also has a saddle that r²SCAN converged from a structure to which HSE06 had carried a higher one."]}], "note_on_the_runs": "A run of rough relaxations has up to four, with the time of all and the steps of the longest.", "run_times": ["rough r²SCAN relaxations of a search, in our DFT code, 8 runs (154 atoms): 267 to 519 s each on 8 vCPUs (AMD EPYC).", "rough r²SCAN bands, with their saddles and descents, in our DFT code, 18 runs (154 atoms): 202 to 2,777 s each on 8 vCPUs (AMD EPYC).", "r²SCAN saddle search and single point, in our DFT code, 5 runs (154 atoms): 257 to 450 s each on 8 vCPUs (AMD EPYC, Intel Xeon).", "HSE06 saddle search and single point, in our DFT code, 3 runs (154 atoms): 23 to 56 s each on one H200.", "a rough r²SCAN saddle and its descents, in our DFT code (154 atoms): 282 s on 4 vCPUs (AMD EPYC).", "single points in HSE06, DD-PBE0, HISS, with the search for lower states, in our DFT code, 4 runs (154 atoms): 34 to 81 s each on one H200.", "r²SCAN relaxation and single point, in our DFT code, 3 runs (154 atoms): 189 to 295 s each on 8 vCPUs (AMD EPYC, Intel Xeon).", "HSE06 relaxation and single point, in our DFT code, 2 runs (154 atoms): 20 to 22 s each on one H200.", "the whole cell's rough r²SCAN force constants, by finite differences, in our DFT code, 3 runs (154 atoms): 131 to 177 s each on one H200.", "single points in HSE06, DD-PBE0, HISS, with the search for lower states, in our DFT code, 2 runs (154 atoms): 35 to 84 s each on one H100.", "HSE06 saddle search and single point, in our DFT code (154 atoms): 27 s on one H100.", "HSE06 relaxation and single point, in our DFT code (154 atoms): 20 s on one H100.", "the whole cell's rough r²SCAN force constants, by finite differences, in our DFT code (154 atoms): 143 s on one H100.", "single point with r²SCAN, then the RPA, in our DFT code (154 atoms): 82 s on one H200.", "single point with r²SCAN, then the RPA, in our DFT code (154 atoms): 75 s on one H100."]}